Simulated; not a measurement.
{"film": "amorphous InGaZnO₄ of low density (5.53 g/cm³)", "defect": "one Cl in place of an O", "series": "Cl atoms in place of O in amorphous InGaZnO₄ of low density (5.53 g/cm³), from site to site", "method": "Plane-wave PAW DFT in our DFT code, at the one k-point (¼, ¼, ¼) and at the film's own fixed lattice. r²SCAN found the structures, with the middle of a smooth cutoff at 330 eV in the searches and then at 540 eV. HSE06, DD-PBE0 and HISS are single points at those structures, at 510 eV. DD-PBE0 has 1/ε∞ = 0.292 of exact exchange, by the film's calculated ε∞, and HISS is a double range-separated hybrid. An even number of electrons was relaxed without spin, and then tested for a lower magnetic state in r²SCAN, but not in the hybrids. \"HSE06, relaxed\" is no single point, but has each structure converged again in HSE06. At each charge DFT relaxed starting structures about the site. Where a first round of those gave a form of the wanted sort, with an even number of electrons, a learned potential proposed more. The lowest form of that sort was taken, which needn't be the lowest in the cell. Where hops were searched, it then settled, step by step, into any lower minimum that it reaches with its charge kept, either over less than 0.2 eV or, if that minimum is no hop away, by a way no higher than its lowest hop. The film wasn't annealed about it. At +1 it's the ion Cl⁻ at the chosen O's site, or within 2.5 Å of it. At −1, r²SCAN searched for a form that traps two further electrons on metals, of which one lies within 4.2 Å of that site or of the ion. Where there is none, or the level (+1/−1) lies over the conduction edge, it's a shallow donor as far as this search shows, and any such trap is at most metastable. Its starts had the ion at or beside its site, so that form and level are for an ion that has had no time to diffuse away. Parting into a neutral vacancy and a distant ion is often lower, and is estimated apart, where both were calculated. That adds the vacancy's formation energy to that of the added ion that is its cell's lowest in r²SCAN, with no interaction or barrier. Charge 0 wasn't searched, since all three traps of one electron that we tested gave it to the band in a larger cell. A hop moves the defect by over 1.5 Å, or changes which anions are bonded to each other. It keeps its charge all the way, and in r²SCAN has a barrier back of at least 0.15 eV. Ways on which the charge leaves for a band weren't aimed at, and don't count. A move of under 2.5 Å counts only if the ion both loses a metal and gains one. Changing places with an O was hardly searched. A hop may only cross the void that it's in, and leaving that can take several times as much, so the lowest doesn't show how mobile it is. Its hops were aimed at places between the film's atoms. Most leave its own site vacant, though an O may move in. Those by way of a second vacancy, which may be far lower, weren't searched. A hop's barrier is r²SCAN's highest saddle over the start, with no zero-point energy or correction for images. Where it has several, those within 0.1 eV of that one were tested too, and some lower ones, as where its prefactor is large. Its rate adds the waiting time over any of them that lengthens the wait by a quarter or more in some method. An untested one may still be the slowest. A rate is along that one way, and counts no time in any minimum but the start. A hop's end may fall further. A single hop may be undone, so these aren't the activation energies of diffusion. Climbing-image nudged elastic bands (NEBs) ran towards the likeliest neighbouring minima. A saddle was sought at each hump, and any that converged was relaxed down both sides, until saddles, or NEBs with no hump, joined the two ends, or a few rounds had run. The lowest hops found are given, with each sort of end in turn. Rates are from harmonic transition-state theory with quantum modes and no thermal expansion, times Skodje and Truhlar's tunnelling factor for a parabolic barrier. A prefactor is one saddle's rate divided by exp(−barrier/kT), so it includes the zero-point energy, which the barrier leaves out. Every method's rate has r²SCAN's prefactor, in which any other mode within 15 cm⁻¹ of zero counts as 15. The modes are the whole cell's, at the lower cutoff. Structures and charges are r²SCAN's. A way that was still unjoined after a few rounds of NEBs was dropped, unless those put it under every joined hop, in which case more were run. In, Ga and Zn count as bonded to O, F or N within 2.65, 2.35 and 2.5 Å, and to Cl within 0.35 more. Two anions are bonded within 2.1 Å, or 2.3 with Cl. A metal's count of O leaves out an added O₂. Its bond to O is broken or made if it passes that length by 0.15 Å on both sides.", "film's_making": "The film is modelled by 8 cubic, periodic and stoichiometric cells of 168 atoms, with no surface and no hydrogen of their own. A learned potential cooled each from a melt, at 10 K/ps from 1,900 to 700 K, in a swollen box that it then released, which left it less dense, with wider voids. r²SCAN relaxed the cells to zero pressure, though a cube keeps a shear stress of about 1 GPa, and aged them: it put a vacancy (neutral, and +2) or a proton at each O, or a hydride beside each metal atom, relaxed, undid that and relaxed again, and kept any form that was over 0.04 eV lower with no O–O or metal–metal bond. A wider search can still find lower ones. A sputtered or ALD film isn't made so, and its structure may differ.", "known_errors": "At 14 sites of seven such defects in two compositions, r²SCAN's search was repeated with about twice the starts and paths. Two, of F and Cl in an O's place, found lower starts and hadn't ended. Of the others' 14 lowest barriers, eight stayed within 0.05 eV, and six fell, by 3 to 23%, so a lower hop is often missed. Converged again in cells four times as large, in r²SCAN at the lower cutoff, 13 barriers moved by 0.06 eV (root mean square; 4% of their mean), and one of them by about 20%. Another, which moves 26 atoms, didn't converge there. At the same structures, 94 r²SCAN barriers, none of them O₂'s, differed in VASP by 0.05 eV (root mean square; 4% of their mean), and the oxide ion's by 9%. Against the RPA at the same structures, 131 barriers of F, Cl, N₂ and the oxide ion differed by 8% in r²SCAN, 4% in HSE06, 5% in DD-PBE0 and 14% in HISS (root mean squares, over their mean of 1.3 eV). These defects' prefactors weren't tested, and nor was the harmonic approximation.", "lab_check": "We know of no measured barrier or rate that is surely this defect's, so these values are unchecked.", "cell": {"atoms": "In24 Ga24 Zn24 O96", "side_Å": 13.27, "film's_density_g/cm³": 5.53}, "site": "cell 6, site 156 (In4), an O that was chosen at random, apart from its cell's others, though its defect then led to a lower form of the cell", "charges": [{"charge": "+1", "start": {"it_is": "a chloride ion", "its_anions": [{"atom": "Cl", "its_metals_(and_how_many_O_each_has)": "In at 2.49 Å (5 O), Zn at 2.74 Å (4 O)", "Bader_charge_e": -0.69}]}, "search": "36 relaxations at neighbouring places, 28 NEBs and 28 saddles, some of which may be the same", "hops": [{"hop": "Cl moves to another place", "its_move_Å": 1.87, "its_metals": {"kept": "none", "lost": "InZn", "gained": "InGaZn"}, "from_its_site_at_the_start_and_the_end_Å": [1.8, 2.9], "an_O_ends_within_1_Å_of_where_it_was": false, "saddles_on_the_way": 1, "film's_change": {"furthest_move": "O by 2.35 Å", "move_over_0.5_Å": "8 O, 1 Cl, 1 Ga, 2 Zn and 1 In", "bonds_broken": "1 In–O, 1 Ga–O and 5 Zn–O", "bonds_made": "1 In–O, 1 Ga–O and 2 Zn–O"}, "saddle": {"its_unstable_mode_moves_most": "Ga", "its_anions": [{"atom": "Cl", "its_metals_(and_how_many_O_each_has)": "Ga at 2.41 Å (3 O), In at 2.57 Å (4 O), Zn at 2.75 Å (4 O)", "Bader_charge_e": -0.64}], "moving_O's_metals": "In at 1.99 Å (5 O), In at 2.03 Å (5 O)", "atoms_within_3.5_Å_of_the_moving_O_xyz": "O 0.00 0.00 0.00; In -0.15 -1.83 0.78; In 1.59 0.78 -1.00; Ga -1.25 1.21 1.96; O -1.55 -0.60 2.14; O 0.65 0.34 -2.81; Cl 1.12 1.57 2.20; O 0.70 2.67 -1.08; O -1.86 2.41 0.72; Zn -1.25 0.62 -2.91; Ga -1.13 2.89 -0.89; O 0.91 -1.84 2.73; O 3.05 -0.86 -1.37", "imaginary_wavenumber_cm⁻¹": 100}, "end": {"it_is": "a chloride ion", "its_anions": [{"atom": "Cl", "its_metals_(and_how_many_O_each_has)": "Ga at 2.44 Å (4 O), In at 2.66 Å (5 O), Zn at 2.75 Å (4 O)", "Bader_charge_e": -0.67}]}, "end_over_the_start_eV": {"r²SCAN": 1.32, "HSE06": 1.41, "DD-PBE0": 1.49, "HISS": 1.67}, "barrier_eV": {"r²SCAN": 1.58, "HSE06": 1.6, "DD-PBE0": 1.66, "HISS": 1.79}, "barrier's_range_across_methods": {"eV": 0.21, "percent_of_their_mean": 13}, "zero-point_change_eV": -0.04, "rates": {"100 °C": {"prefactor_THz": 52.0, "log10_of_the_rate_per_second": {"r²SCAN": -7.6, "HSE06": -7.9, "DD-PBE0": -8.7, "HISS": -10.4}, "range_in_decades": 2.9}, "250 °C": {"prefactor_THz": 47.0, "log10_of_the_rate_per_second": {"r²SCAN": -1.5, "HSE06": -1.7, "DD-PBE0": -2.3, "HISS": -3.6}, "range_in_decades": 2.0}, "400 °C": {"prefactor_THz": 45.0, "log10_of_the_rate_per_second": {"r²SCAN": 1.9, "HSE06": 1.7, "DD-PBE0": 1.2, "HISS": 0.3}, "range_in_decades": 1.6}}, "notes": ["Much of the cell rearranges on the way, so its barrier and prefactor may depend strongly on the cell's size."]}], "barriers_of_the_other_hops_that_were_found,_in_r²SCAN_at_the_lower_cutoff_eV": [1.73, 1.83, 2.32, 2.34, 2.94, 3.46, 3.64], "notes": ["While its hops were searched, it settled 0.35 eV under the first search's lowest form, in r²SCAN, and they start from there.", "r²SCAN's search also met a minimum 0.28 eV under the start, with the defect 6.6 Å away and 4 of the atoms moved by over 0.5 Å.", "At the start, relaxing in HSE06 led to another structure, with a move of 0.5 Å, so that has no value."]}], "note_on_the_runs": "A run of rough relaxations has up to four, with the time of all and the steps of the longest.", "run_times": ["rough r²SCAN relaxations of a search, in our DFT code, 10 runs (168 atoms): 284 to 1,053 s each on 4 vCPUs (AMD EPYC, Intel Xeon).", "rough r²SCAN bands, with their saddles and descents, in our DFT code, 28 runs (168 atoms): 191 to 3,563 s each on 4 vCPUs (AMD EPYC, AMD EPYC 9755, Intel Xeon).", "r²SCAN saddle search and single point, in our DFT code (168 atoms): 317 s on 8 vCPUs (AMD EPYC 9755).", "single points in HSE06, DD-PBE0, HISS, with the search for lower states, in our DFT code, 2 runs (168 atoms): 41 to 50 s each on one H100.", "HSE06 saddle search and single point, in our DFT code (168 atoms): 29 s on one H100.", "r²SCAN relaxation and single point, in our DFT code (168 atoms): 301 s on 8 vCPUs (AMD EPYC 9755).", "HSE06 relaxation and single point, in our DFT code (168 atoms): 37 s on one H100.", "the whole cell's rough r²SCAN force constants, by finite differences, in our DFT code, 2 runs (168 atoms): 200 to 253 s each on one H100."]}